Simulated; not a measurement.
{"material": "P-3m1 CaMg₂N₂(0001) on Pnnm RuAs₂(010)", "family": "junctions of semiconductors and insulators", "design": {"substrate": "RuAs2", "film": "CaMg2N2", "fit": 1}, "method": "One abrupt interface between two stoichiometric slabs in vacuum, at 0 K, with the film strained to the substrate. Indices are on the axes of each space group's standard setting. Each crystal was relaxed beforehand in r²SCAN+rVV10 in VASP. The learned potential PET-MAD ranked its faces and endings, and with D3 chose the arrangement, and but for magnetic metals and some other magnets set the film's thinning and inner displacements and each slab's far face, which DFT holds as they are. r²SCAN+rVV10 in our DFT code (PAW, 480 eV, dipole correction) relaxed up to 6 Å on each side of the interface, and the same atoms of each slab alone, for up to three pairs of endings. The values are those of the pair with the highest work of separation less the cost of its two cuts, which is the potential's less what the bare slabs gain in DFT. Band edges are those of the unstrained bulk crystals in HSE06, plus any spin–orbit shift from r²SCAN in VASP, lined up by the atoms' potentials in each slab's middle, and followed to the interface along any field there.", "check_against_measurements": {"summary": "The valence offsets were compared with published measurements on 103 pairs, whatever face was measured, and the conduction offsets on 40, many of them derived from measured gaps. They were 0.91 and 0.93 eV off (root mean square). Half of the valence offsets were within 0.38 eV, but 19 missed by over 1 eV, and the worst by 3.9 eV. Sorted afterwards, those with a face that is said to be made neutral by a partly filled plane, or with a warning of a field, did no better than predicting no change, and those with a gap of over 6 eV were about 1.2 eV off. The work and the dipole are unchecked. About a fifth of the library was added after this comparison: most of its magnets, ordered alloys and semimetals, every crystal of over 24 atoms, and those with Pr, Nd or a noble gas.", "properties": {"valence offset": {"bar": "missed, with a mean error in a change of 0.92 eV, against a bar of 0.35 and 1.76 for predicting no change", "least_change_taken_as_resolved": "0.95 eV"}, "conduction offset": {"bar": "missed, with a mean error in a change of 0.70 eV, against a bar of 0.35 and 1.42 for predicting no change", "least_change_taken_as_resolved": "0.95 eV"}}}, "warnings": ["Nothing tests how far the two crystals would react in time, or whether this interface could be grown. Other faces, endings or oxygen contents can give very different values."], "caution": "Some of these results are doubtful; see the notes after them.", "substrate": {"formula": "RuAs2", "space_group": "Pnnm", "lattice_lengths_A": [5.427, 6.193, 2.992], "face": "(010)", "cells_in_the_ending": 1, "outer_planes_before_relaxing": "As, Ru at 0.8 Å, As at 1.7 Å", "on_the_relaxed_bare_face": "each element's outermost atom lies at a depth of 0.0 Å for As and 1.0 Å for Ru", "hse06_gap_eV": 1.0, "r2scan_rvv10_gap_without_spin_orbit_coupling_eV": 0.62, "spin_orbit_coupling_included": true, "bare_ionisation_energy_eV": 5.89, "bare_electron_affinity_eV": 4.89}, "film": {"formula": "CaMg2N2", "space_group": "P-3m1", "lattice_lengths_A": [3.523, 3.523, 6.041], "face": "(0001)", "cells_in_the_ending": 1, "outer_planes_before_relaxing": "Mg, N at 0.6 Å, Ca at 2.2 Å", "on_the_relaxed_bare_face": "each element's outermost atom lies at a depth of 0.0 Å for Mg, 0.6 Å for N and 2.2 Å for Ca", "note": "The lattice lengths are the unstrained crystal's, and the bare levels the strained film's.", "hse06_gap_eV": 3.31, "r2scan_rvv10_gap_without_spin_orbit_coupling_eV": 2.78, "spin_orbit_coupling_included": false, "bare_ionisation_energy_eV": 3.82, "bare_electron_affinity_eV": 0.51}, "fit": "3 cells of CaMg₂N₂(0001) on 2 of RuAs₂(010), with [01-10] along [001], in 32.5 Å² and 93 atoms; the film is strained by +2.7% and −1.9% in the plane and −0.1% along its normal", "values": {"valence_offset_eV": 0.47, "conduction_offset_eV": 2.77, "work_of_separation_J_per_m2": 0.8, "shortest_distance_across_A": 2.68, "interface_dipole_eV": -1.6, "alignment": "staggered (type II), with the lower conduction edge in RuAs₂ and the higher valence edge in CaMg₂N₂"}, "standard_errors": {"valence_offset_eV": 0.2, "conduction_offset_eV": 0.2, "interface_dipole_eV": 0.2}, "definitions": {"valence_offset_eV": "The film's valence edge less the substrate's.", "conduction_offset_eV": "The film's conduction edge less the substrate's.", "work_of_separation_J_per_m2": "The energy to part the interface into two relaxed slabs, with the film still strained.", "shortest_distance_across_A": "The shortest distance between an atom of the substrate and one of the film.", "interface_dipole_eV": "How far joining raises the film's levels against the substrate's, from where a common vacuum level puts them.", "standard_errors": "Rough allowances for tied endings, a field in a slab, charge in r²SCAN's bands or a semimetal's gap on the k-mesh. They aren't statistical, and leave out the method's own error."}, "search": ["the learned potential PET-MAD, with D3's dispersion, relaxed 32 placings, and has a work of separation of 1.07 J/m² for this one", "RuAs₂ ends, before relaxing and in one cell of its face, in As, Ru at 0.8 Å, As at 1.7 Å", "CaMg₂N₂ ends, before relaxing and in one cell of its face, in Mg, N at 0.6 Å, Ca at 2.2 Å"], "other_endings": [], "bonding": "shortest distance across 2.68 Å (Mg–As, the film's atom first); contacts within 1.17 times their covalent radii and 0.7 Å of both atoms' shortest: Mg–As 6.2 per nm² at 2.68–2.75 Å", "structure": {"cell_A": [[-5.983, 0.0, 0.0], [-2.992, -5.427, 0.0], [0.0, 0.0, 56.0]], "symbols": "As Ru As As Ru As As Ru As As Ru As As Ru As As Ru As As Ru As As Ru As As Ru As As Ru As As Ru As As Ru As As Ru As As Ru As As Ru As As Ru As Mg N Ca N Mg Mg N Ca N Mg Mg N Ca N Mg Mg N Ca N Mg Mg N Ca N Mg Mg N Ca N Mg Mg N Ca N Mg Mg N Ca N Mg Mg N Ca N Mg", "substrate_atoms": 48, "positions_from_the_learned_potential_A": [[-5.98, -0.9, 6.83], [-4.49, -2.64, 7.78], [-5.98, -4.47, 8.49], [-4.48, -1.78, 9.96], [-5.98, -5.42, 10.77], [-4.48, -3.65, 11.6], [-5.98, -0.93, 13.03], [-4.49, -2.71, 13.86], [-5.98, -4.5, 14.68], [-4.49, -1.79, 16.13], [-2.99, 0.0, 16.95], [-4.49, -3.64, 17.78], [-5.98, -0.93, 19.22], [-4.49, -2.71, 20.05], [-5.98, -4.5, 20.88], [-4.49, -1.79, 22.32], [-2.99, 0.0, 23.15], [-4.49, -3.64, 23.97], [-5.99, -0.94, 25.39], [-4.49, -2.7, 26.23], [-5.98, -4.49, 27.06], [-4.49, -1.74, 28.5], [-5.99, -5.33, 29.26], [-4.48, -3.6, 30.16], [-2.99, -0.9, 6.83], [-1.5, -2.64, 7.78], [-2.98, -4.47, 8.49], [-1.49, -1.78, 9.96], [-8.97, -5.42, 10.77], [-7.47, -3.65, 11.6], [-2.99, -0.93, 13.03], [-7.48, -2.71, 13.86], [-2.99, -4.5, 14.68], [-1.5, -1.79, 16.13], [0.0, 0.0, 16.95], [-7.48, -3.64, 17.78], [-2.99, -0.93, 19.22], [-7.48, -2.71, 20.05], [-2.99, -4.5, 20.88], [-1.5, -1.79, 22.32], [0.0, 0.0, 23.15], [-7.48, -3.64, 23.97], [-3.0, -0.93, 25.41], [-1.5, -2.7, 26.23], [-3.0, -4.5, 27.04], [-1.5, -1.71, 28.48], [-2.99, -5.36, 29.22], [-7.52, -3.59, 30.08], [-3.06, -0.65, 49.17], [-7.03, -4.27, 48.58], [-5.07, -0.65, 46.98], [-3.13, -0.65, 45.35], [-7.09, -4.27, 44.81], [-3.15, -0.65, 43.12], [-7.11, -4.27, 42.57], [-5.13, -0.65, 40.95], [-3.16, -0.65, 39.33], [-7.11, -4.27, 38.77], [-3.17, -0.65, 37.07], [-7.12, -4.27, 36.58], [-5.2, -0.65, 34.87], [-3.22, -0.66, 33.32], [-7.21, -4.26, 32.68], [-3.06, -4.27, 49.17], [-4.04, -2.46, 48.58], [-5.07, -4.26, 46.98], [-3.13, -4.27, 45.35], [-4.1, -2.46, 44.81], [-3.15, -4.27, 43.12], [-4.12, -2.46, 42.57], [-5.13, -4.27, 40.95], [-3.16, -4.27, 39.33], [-4.12, -2.46, 38.77], [-3.17, -4.27, 37.06], [-4.14, -2.46, 36.58], [-5.2, -4.27, 34.88], [-3.22, -4.28, 33.44], [-4.23, -2.47, 32.65], [-6.05, -2.46, 49.17], [-1.04, -0.65, 48.58], [-2.08, -2.45, 46.98], [-6.12, -2.46, 45.35], [-1.11, -0.65, 44.81], [-6.14, -2.46, 43.12], [-1.12, -0.65, 42.57], [-2.14, -2.46, 40.95], [-6.15, -2.46, 39.33], [-1.13, -0.65, 38.77], [-6.17, -2.46, 37.06], [-1.15, -0.65, 36.58], [-2.21, -2.46, 34.87], [-6.21, -2.45, 33.41], [-1.22, -0.65, 32.67]], "relaxed_positions_A": [[-5.98, -0.9, 6.83], [-4.49, -2.64, 7.78], [-5.98, -4.47, 8.49], [-4.48, -1.78, 9.96], [-5.98, -5.42, 10.77], [-4.48, -3.65, 11.6], [-5.98, -0.93, 13.03], [-4.49, -2.71, 13.86], [-5.98, -4.5, 14.68], [-4.49, -1.79, 16.13], [-2.99, 0.0, 16.95], [-4.49, -3.64, 17.78], [-5.98, -0.93, 19.22], [-4.49, -2.71, 20.05], [-5.98, -4.5, 20.88], [-4.49, -1.79, 22.32], [-2.99, 0.0, 23.15], [-4.49, -3.64, 23.97], [-5.99, -0.95, 25.4], [-4.49, -2.71, 26.24], [-5.99, -4.49, 27.06], [-4.48, -1.76, 28.5], [-5.99, -5.34, 29.25], [-4.47, -3.62, 30.18], [-2.99, -0.9, 6.83], [-1.5, -2.64, 7.78], [-2.98, -4.47, 8.49], [-1.49, -1.78, 9.96], [-8.97, -5.42, 10.77], [-7.47, -3.65, 11.6], [-2.99, -0.93, 13.03], [-7.48, -2.71, 13.86], [-2.99, -4.5, 14.68], [-1.5, -1.79, 16.13], [0.0, 0.0, 16.95], [-7.48, -3.64, 17.78], [-2.99, -0.93, 19.22], [-7.48, -2.71, 20.05], [-2.99, -4.5, 20.88], [-1.5, -1.79, 22.32], [0.0, 0.0, 23.15], [-7.48, -3.64, 23.97], [-2.99, -0.94, 25.41], [-1.51, -2.71, 26.24], [-3.0, -4.51, 27.04], [-1.52, -1.75, 28.51], [-3.0, -5.38, 29.2], [-7.52, -3.63, 30.14], [-3.05, -0.65, 49.2], [-7.02, -4.27, 48.61], [-5.06, -0.65, 47.01], [-3.12, -0.66, 45.38], [-7.08, -4.27, 44.84], [-3.14, -0.65, 43.16], [-7.1, -4.27, 42.6], [-5.12, -0.66, 40.98], [-3.15, -0.65, 39.36], [-7.11, -4.27, 38.81], [-3.16, -0.65, 37.11], [-7.12, -4.27, 36.57], [-5.18, -0.66, 34.91], [-3.21, -0.66, 33.3], [-7.2, -4.25, 32.72], [-3.05, -4.27, 49.2], [-4.03, -2.46, 48.61], [-5.06, -4.27, 47.01], [-3.12, -4.27, 45.38], [-4.09, -2.46, 44.84], [-3.14, -4.27, 43.16], [-4.11, -2.46, 42.6], [-5.12, -4.27, 40.98], [-3.15, -4.27, 39.36], [-4.11, -2.46, 38.81], [-3.16, -4.28, 37.1], [-4.13, -2.46, 36.57], [-5.18, -4.26, 34.92], [-3.21, -4.29, 33.46], [-4.21, -2.49, 32.67], [-6.04, -2.46, 49.2], [-1.03, -0.65, 48.61], [-2.07, -2.46, 47.01], [-6.12, -2.47, 45.38], [-1.1, -0.66, 44.84], [-6.13, -2.46, 43.16], [-1.12, -0.65, 42.6], [-2.13, -2.46, 40.98], [-6.14, -2.46, 39.36], [-1.12, -0.65, 38.81], [-6.15, -2.46, 37.1], [-1.14, -0.66, 36.57], [-2.2, -2.48, 34.92], [-6.2, -2.45, 33.44], [-1.2, -0.65, 32.72]], "largest_force_eV_per_A": 0.043}, "notes_on_the_results": {"warnings": ["In r²SCAN's narrower gaps the two crystals' bands overlap, so charge that passes between them may make the offsets too small."]}, "run_times": ["structure search with the learned potential PET-MAD and D3 (93 atoms): 113 s on 16 vCPUs (AMD EPYC).", "r²SCAN+rVV10 potentials and edges of a bulk crystal in our DFT code, 2 runs (5 to 6 atoms): 5 to 9 s each on 16 vCPUs (AMD EPYC).", "HSE06 band edges of a bulk crystal in our DFT code, 2 runs (5 to 6 atoms): 5 to 8 s each on 16 vCPUs (AMD EPYC).", "r²SCAN+rVV10 relaxation of a slab in our DFT code, 3 runs (45 to 93 atoms): 75 to 876 s each on 16 vCPUs (Intel Xeon).", "r²SCAN+rVV10 single point of a slab in our DFT code, 3 runs (45 to 93 atoms): 28 to 223 s each on 16 vCPUs (Intel Xeon)."]}